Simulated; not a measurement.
{"formula": "SrCa4Co2N4", "space_group": "P4/ncc", "property": "magnetic ground state among collinear orders", "method": {"name": "r²SCAN", "program": "dft", "known_error": "On insulators without a U in our tests, it told rightly whether a magnet has a net moment or is an antiferromagnet in 124 of 135, missed measured ordered moments by 0.4 μB on average, and gave an order to 9 of 22 that really have none. Its competing phases and elements may have used any of our builds. Put on one zero, their energies agreed within 0.13 meV per atom in nine of ten, but about one magnetic run in fifty ended in another state."}, "notes": ["The moments are spins alone, and a site's is that within a sphere whose radius is about 0.4 of its atom's shortest bond."], "caution": "Some of these results are doubtful; see the notes after them.", "structure": {"origin_choice": 2, "cell": {"a": 8.17, "c": 12.077}, "sites": [["Sr", "4c", 0.25, 0.25, 0.1539], ["Ca", "16g", 0.0804, 0.6314, 0.0946], ["Co", "8f", 0.0919, 0.9081, 0.25], ["N", "16g", 0.0582, 0.6334, 0.8938]], "relaxed_in": "r²SCAN", "starting_structure": "a guess, made by putting other elements into another crystal's structure, and relaxing or resizing it with learned potentials"}, "values": {"magnetic_order": "antiferromagnetic", "kind_of_order_is_decided_in_this_method": true, "net_moment_μB_per_formula_unit": 0.0, "site_moments_μB": {"Co": [1.59, -1.59], "N": [0.13, -0.13]}, "list_of_orders": [{"order": "the ground state's order (spins opposed in none of the Co–Co pairs at 3.65 Å, all at 4.35 Å and all at 6.40 Å)", "energy_meV_per_magnetic_atom": -15.0}, {"order": "spins opposed in none of the Co–Co pairs at 3.65 Å, all at 4.35 Å and half at 6.40 Å", "energy_meV_per_magnetic_atom": -15.0}, {"order": "spins opposed in none of the Co–Co pairs at 3.65 Å, all at 4.35 Å and none at 6.40 Å", "energy_meV_per_magnetic_atom": -15.0}, {"order": "spins opposed in half of the Co–Co pairs at 3.65 Å, 3/4 at 4.35 Å and half at 6.40 Å", "energy_meV_per_magnetic_atom": -12.5}, {"order": "spins opposed in all of the Co–Co pairs at 3.65 Å, half at 4.35 Å and all at 6.40 Å", "energy_meV_per_magnetic_atom": -12.4}, {"order": "parallel spins", "energy_meV_per_magnetic_atom": 0}]}, "ground_state": {"method": "r²SCAN", "program": "dft", "energy_above_hull_meV_per_atom": 0}, "notes_on_the_results": {"notes": ["By their coarse meshes of k-points, the list's energies can be several meV off.", "Spins are parallel out to 3.65 Å, and opposed in all of the Co–Co pairs at 4.35 Å and in none at 6.16 Å. The spins form (100) layers 1.5 to 2.6 Å apart, two up and two down.", "This is the lowest state found from 29 collinear starts. The list's distances and energies, per Co, are from rougher runs with fewer k-points, on the structure relaxed from parallel spins. With the full k-points, and relaxed only where that promised a gain, this state lies 15.0 meV per Co below parallel spins. Relaxing this order promised next to no gain, so its structure is the one to which the parallel start relaxed. The list leaves out further states, from −12.4 up.", "Without a U, the gap in r²SCAN of a compound with moments on an open d shell can be several times too narrow."]}}